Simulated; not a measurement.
{"title": "Native point defects in Al5Mo", "crystal": {"formula": "Al5Mo", "structure": "space group R-3c", "space group": "R-3c (167)", "r²SCAN conventional cell's edges in Å, and its angles": [4.904, 4.904, 26.212, 90.0, 90.0, 120.0]}, "method": "Plane-wave PAW DFT in our DFT code, in a periodic cell of 192 sites, at the perfect crystal's lattice at 0 K, with no spin–orbit coupling or zero-point energy. The learned potential PET-MAD proposed the starting structures, and gives none of the values. Structures and vibrations are r²SCAN's, without spin, with 0.25 eV of Gaussian smearing and k-points about 0.22 Å⁻¹ apart. Energies are single points on an interpolated mesh that is three times as fine, extrapolated from 0.15 eV of smearing to none, each with a search for lower electronic and magnetic states at 0.32 Å⁻¹. PBEsol and RPBE take those structures, scaled to their own volumes of the crystal. The smooth cutoff's middle is 450 eV in r²SCAN and 360 eV in the others. Each energy is corrected to zero pressure, by r²SCAN's stress and bulk modulus. The vibrations of 2 higher forms were run separately, in 30 minutes on an H100, and aren't among its listed runs.", "lab_check": "This method missed its lab check. The main method differed from the measured values of 12 energies of vacancies' formation and migration by 12% on average; 5 elements' activation energies of self-diffusion by 3% on average; 5 elements' diffusion coefficients at high temperatures by a factor of 6.9 on average (all too low); 7 tracers' activation energies in compounds by 27% on average (5 too high); and 4 tracers' diffusion coefficients in compounds by a factor of 110 on average (all too low). Those are in Al, Co, Cu, Mo, MoSi2, Ni2Si, Ni3Al, NiAl, TiAl and W, and we found no firm value for Ru, Rh or Ir. Only the compounds' tracers were outside our limits. Compounds were taken as exactly stoichiometric, though a slight excess of one element can move their energies by more than these misses.", "our_tests": "In r²SCAN, in five or six crystals of high symmetry, cells of over twice the size moved 24 single defects' formation energies by 2% on average (0.13 eV at most), and 10 vacancies' barriers by 2% (0.08 eV). One of those cells' 9 searches for an interstitial missed its lowest form, by 0.2 eV. Denser k-points moved such energies by under 1% on average, and prefactors by up to threefold. A second search, on another potential, repeated 20 of 20 defects' barriers, and VASP's single points differed on 13 by under 1% on average (0.04 eV at most). A search can still miss a lower form or route. ", "about": "Defects are dilute and in equilibrium, which a real film may be far from at 400 °C or less. All methods take their entropies from r²SCAN's classical harmonic vibrations, with any under 1.0 THz raised to that, and with an even thermal expansion to first order. Electrons' and spins' entropies are left out. A compound's formation energies are effective ones: the slope of the Arrhenius plot of a defect's number at 300 °C, at a fixed composition, which is about zero for the defect that holds an excess. An excess of either element is held in solution, though a real crystal may shed it as another phase. Lengths are in Å, volumes in Å³, charges in e and moments in μB. Directions have three indices. Bader charges are rough, and are left out where the program found their basins unstable.", "search": "Each unlike site's vacancy or antisite was shaken, and an extra atom was tried in the holes and as dumbbells. DFT relaxed the lowest few of each. A compound's vacancy may fall lower by taking in an atom of the other element, which isn't sought here.", "supercell": [[9.8071, 5.6621, 8.7374], [-9.8071, 5.6621, 8.7374], [0.0, -11.3243, 8.7374]], "perfect crystal, in r²SCAN": {"Al": {}, "Mo": {}}, "sets of far-apart defects that keep the composition, eV": {"the vacancies of one formula unit": {"r²SCAN": 5.88, "PBEsol": 5.74, "RPBE": 4.9}, "one antisite of each kind": {"r²SCAN": 3.3, "PBEsol": 3.11, "RPBE": 2.97}, "Al's vacancy and interstitial": {"r²SCAN": 5.57, "PBEsol": 5.39, "RPBE": 5.06}}, "defects": [{"defect": "Al vacancy", "stoichiometric": {"effective formation energy, eV": {"r²SCAN": 0.93, "PBEsol": 0.9, "RPBE": 0.78}, "log10 of its share of the sites at 400 °C": {"r²SCAN": -6.5, "PBEsol": -6.3, "RPBE": -5.4}}, "0.2 at.% more Al": {"effective formation energy, eV": {"r²SCAN": 1.08, "PBEsol": 1.05, "RPBE": 0.91}, "log10 of its share of the sites at 400 °C": {"r²SCAN": -7.3, "PBEsol": -7.0, "RPBE": -6.0}}, "0.2 at.% more Mo": {"effective formation energy, eV": {"r²SCAN": 0.53, "PBEsol": 0.53, "RPBE": 0.41}, "log10 of its share of the sites at 400 °C": {"r²SCAN": -4.3, "PBEsol": -4.4, "RPBE": -3.5}}, "r²SCAN relaxation volume": -4.2, "in r²SCAN": {"parts": [{"part": "Al vacancy", "site's multiplicity and symmetry": "18, .2", "neighbours": {"Al": "2 at 2.54, 2 at 2.60, 4 at 2.69, 2 at 2.93", "Mo": "2 at 2.81"}, "neighbours in the perfect cell": {"Al": "2 at 2.71, 2 at 2.76, 4 at 2.79, 2 at 2.92", "Mo": "2 at 2.71"}}]}, "structure": {"elements, in order": "Al159Mo32", "positions": [[-2.451, -7.0733, 13.1687], [-3.2306, 5.6745, 15.3067], [-2.4503, 4.1709, 8.7112], [-3.3013, 2.876, 15.3097], [7.3547, -1.4157, 13.0453], [-1.5853, 5.4336, 10.9379], [-2.4545, 4.2499, 17.5496], [-0.8456, 4.2096, 15.2951], [-3.9747, 4.2329, 10.9348], [-4.8913, -2.8215, 13.1678], [-4.121, 7.0553, 10.9279], [4.1283, 4.24, 6.5615], [-4.8913, -2.8405, 17.413], [4.0545, 1.4593, 6.5537], [4.9067, 2.8318, 13.0459], [-4.0599, -1.4686, 19.6585], [4.9068, 2.8303, 8.7976], [6.5146, 2.7866, 6.5486], [3.303, -8.4565, 10.9223], [-7.3477, 1.4193, 13.1665], [3.2164, -5.6656, 10.9254], [1.6797, -2.8311, 15.2905], [2.4519, -4.2469, 8.6772], [1.6039, -5.6244, 15.2954], [2.447, 7.0765, 13.0397], [3.287, -2.8734, 10.9249], [2.4411, -4.2513, 17.5412], [4.0545, -4.2944, 15.2928], [0.8352, -4.1922, 10.9256], [2.4475, -7.0904, 13.1809], [3.2384, 2.831, 10.9217], [1.6827, 5.6671, 15.2871], [2.4302, 4.229, 8.6783], [1.5741, 2.8805, 15.2502], [-7.348, -1.4073, 13.0388], [3.2874, 5.6135, 10.9193], [2.4536, 4.2475, 17.5337], [4.0545, 4.203, 15.2897], [0.8681, 4.264, 10.9175], [0.0014, -0.0032, 4.4328], [0.7429, -1.3887, 10.9153], [-0.7774, 1.4261, 15.2775], [-0.0041, 0.0255, 8.6769], [-0.8445, -1.3712, 15.2883], [0.0022, -0.0008, 21.7796], [0.8679, 1.3982, 10.9258], [-0.0025, 0.0005, 17.5352], [1.6039, -0.0378, 15.2855], [-1.5854, 0.2282, 10.9055], [-0.0079, -2.8229, 13.1668], [0.743, 7.0509, 10.9282], [-0.7642, 9.909, 15.2898], [-0.0079, -2.8393, 17.414], [-0.8441, 7.1133, 15.2861], [0.0027, -2.8327, 4.3061], [0.8353, -1.4699, 19.6554], [0.0028, 8.4949, 17.5373], [1.611, 8.4481, 15.2894], [-1.6154, -2.8134, 19.6581], [-2.4501, 1.4913, 13.1322], [-1.686, -0.0112, 19.6607], [6.5883, -2.8311, 15.2904], [-2.451, 1.4112, 17.4122], [6.5087, -5.621, 15.2878], [-2.4544, 1.4122, 4.294], [-1.6063, 2.7829, 19.6605], [7.3548, -4.2464, 17.5356], [8.9651, -4.2911, 15.2893], [5.7455, -4.2061, 10.9252], [-2.451, -1.4244, 21.9028], [8.1254, 2.8311, 10.9217], [-3.2305, -0.0123, 6.5367], [7.3557, 4.2467, 8.6728], [-3.2926, -2.7866, 6.5574], [-2.4418, -1.37, 13.0153], [-1.6041, -0.046, 2.1814], [-2.4414, -1.3954, 8.8142], [-0.8442, -1.4511, 6.5573], [5.7467, 4.2918, 10.9216], [-4.9021, 5.6614, 13.1732], [5.6654, -1.418, 10.9263], [4.1282, 1.4222, 15.2819], [4.8954, -0.0007, 8.6763], [4.0545, -1.3677, 15.2881], [-4.9003, -5.6596, 13.0437], [5.7467, 1.3703, 10.9219], [4.9003, 0.0055, 17.5352], [6.5087, -0.0411, 15.293], [3.2873, 0.0487, 10.9241], [4.899, -2.833, 13.1709], [5.6656, 7.0802, 10.9172], [-5.6709, 4.2436, 6.5524], [4.8991, -2.8291, 17.4099], [-5.7392, 1.4544, 6.5528], [-4.8933, 2.844, 13.0426], [-4.0615, -7.118, 10.9183], [-4.8933, 2.8182, 8.8007], [-3.3012, 2.786, 6.5338], [3.2871, -2.7887, 19.6559], [2.4301, 1.4331, 13.1652], [3.2163, 0.0035, 19.6554], [-8.1143, -2.831, 15.2904], [2.4474, 1.4283, 17.4], [-8.1947, -5.6183, 15.2909], [2.4535, 1.4148, 4.3098], [-6.5042, -2.8677, 10.9211], [-7.3481, -4.2547, 17.542], [-5.7359, -4.2923, 15.2899], [0.8453, 1.4601, 19.655], [2.452, -1.4152, 21.9036], [-6.5637, 2.8312, 10.9217], [1.6827, -0.0049, 6.5563], [-7.3477, 4.243, 8.6769], [1.611, -2.7859, 6.5541], [2.4411, -1.4108, 13.0397], [-6.4841, 5.5999, 10.9301], [2.447, -1.4143, 8.8037], [4.0679, -1.4543, 6.5532], [0.8529, -1.3723, 2.1829], [-0.0041, 5.6366, 13.1666], [0.7735, 4.2491, 19.6562], [-0.7641, -4.2468, 6.5536], [0.0014, 5.6652, 17.4105], [-0.842, -7.0331, 6.5541], [-0.0025, -5.6627, 13.0458], [-8.9541, 1.3724, 10.923], [0.0022, -5.6613, 8.8012], [1.6124, -5.706, 6.5525], [8.2031, 0.0461, 10.9246], [0.0054, 2.8328, 21.9052], [0.7735, 1.4131, 2.1871], [-0.7773, 4.2359, 6.566], [0.0054, -8.4948, 8.6756], [-0.8453, 1.4526, 6.5484], [-0.1236, 2.8564, 12.9272], [0.8453, -7.1221, 10.9257], [-0.1236, 2.8059, 8.9161], [1.5741, 2.7818, 6.5933], [-1.6063, -8.445, 10.9204], [7.3557, 1.4154, 13.1707], [-1.686, -5.6509, 10.9201], [-3.209, -2.8311, 15.2905], [-2.451, -4.2377, 8.678], [-3.2795, -5.6326, 15.3113], [-2.4413, 7.0576, 13.029], [-1.6155, -2.8487, 10.9227], [-2.4419, -4.2921, 17.5655], [-0.8445, -4.291, 15.2925], [-4.06, -4.1935, 10.9223], [4.8954, 5.6629, 13.1671], [-4.1211, -1.393, 10.9154], [-5.671, 1.4185, 15.291], [-4.9019, 0.001, 8.6702], [-5.7358, -1.3698, 15.2909], [4.9003, -5.6675, 13.0456], [-3.9744, 1.4296, 10.9087], [-4.9003, -0.0025, 17.5371], [-3.2794, -0.0294, 15.2695], [-6.484, 0.0626, 10.9133], [-2.4513, -7.0771, 8.7371], [-2.4884, 4.2925, 13.1881], [-4.9074, -2.8358, 8.7335], [4.8997, 2.8359, 4.3726], [-7.3606, 1.4176, 8.7351], [2.4476, -4.2478, 13.1081], [2.4537, -7.0792, 8.7383], [2.473, 4.2589, 13.111], [0.0012, 0.0015, 0.0002], [-0.0059, 0.0098, 13.106], [0.0001, -2.8317, 8.7355], [0.0001, 8.4939, 13.108], [-2.4881, 1.3697, 8.6553], [7.3558, -4.2471, 13.1063], [-2.4521, -1.4139, 17.4711], [-2.4497, -1.4209, 4.3642], [-4.9076, 5.656, 8.7403], [4.9014, -0.0006, 13.1046], [4.8985, -2.8347, 8.7459], [-4.9085, 2.8348, 4.36], [2.4731, 1.4033, 8.7325], [-7.3535, -4.245, 13.1051], [2.4476, -1.4144, 17.4728], [2.4464, -1.4176, 4.3709], [-0.006, 5.6525, 8.7375], [0.0013, -5.6636, 4.3683], [-0.0015, 2.8319, 17.4684], [-0.0014, 2.8303, 4.3748], [7.3574, 1.4209, 8.7418], [-2.4521, -4.2483, 13.1098], [4.9013, 5.6626, 8.7388], [-4.9075, 0.0063, 13.103]]}}, {"defect": "Al vacancy", "stoichiometric": {"effective formation energy, eV": {"r²SCAN": 1.14, "PBEsol": 1.11, "RPBE": 0.96}, "log10 of its share of the sites at 400 °C": {"r²SCAN": -8.3, "PBEsol": -8.1, "RPBE": -7.0}}, "0.2 at.% more Al": {"effective formation energy, eV": {"r²SCAN": 1.29, "PBEsol": 1.26, "RPBE": 1.09}, "log10 of its share of the sites at 400 °C": {"r²SCAN": -9.1, "PBEsol": -8.9, "RPBE": -7.5}}, "0.2 at.% more Mo": {"effective formation energy, eV": {"r²SCAN": 0.74, "PBEsol": 0.74, "RPBE": 0.59}, "log10 of its share of the sites at 400 °C": {"r²SCAN": -6.2, "PBEsol": -6.2, "RPBE": -5.1}}, "r²SCAN relaxation volume": -3.6, "in r²SCAN": {"parts": [{"part": "Al vacancy", "site's multiplicity and symmetry": "12, 3.", "neighbours": {"Al": "3 at 2.58, 3 at 2.69, 3 at 2.75", "Mo": "3 at 2.94"}, "neighbours in the perfect cell": {"Al": "3 at 2.71, 3 at 2.76, 3 at 2.83", "Mo": "3 at 2.83"}}]}}, {"defect": "Mo vacancy", "stoichiometric": {"effective formation energy, eV": {"r²SCAN": 1.24, "PBEsol": 1.23, "RPBE": 1.0}, "log10 of its share of the sites at 400 °C": {"r²SCAN": -9.5, "PBEsol": -9.4, "RPBE": -7.7}}, "0.2 at.% more Al": {"effective formation energy, eV": {"r²SCAN": 0.47, "PBEsol": 0.48, "RPBE": 0.35}, "log10 of its share of the sites at 400 °C": {"r²SCAN": -5.7, "PBEsol": -5.8, "RPBE": -4.8}}, "0.2 at.% more Mo": {"effective formation energy, eV": {"r²SCAN": 3.25, "PBEsol": 3.07, "RPBE": 2.84}, "log10 of its share of the sites at 400 °C": {"r²SCAN": -20.4, "PBEsol": -19.1, "RPBE": -17.3}}, "r²SCAN relaxation volume": 1.4, "in r²SCAN": {"parts": [{"part": "Mo vacancy", "neighbours": {"Al": "6 at 2.66, 6 at 2.87"}, "neighbours in the perfect cell": {"Al": "6 at 2.71, 6 at 2.83"}}]}, "structure": {"elements, in order": "Al160Mo31", "positions": [[-2.4518, -7.0777, 13.108], [-1.6857, 2.8315, 10.9223], [-3.2178, 5.6617, 15.2898], [-2.4518, 4.2465, 8.6752], [-3.2942, 2.8756, 15.2898], [7.3554, -1.4155, 13.1042], [-1.6094, 5.6175, 10.9223], [-2.4517, 4.2466, 17.537], [-0.8433, 4.2025, 15.2899], [-4.0603, 4.2906, 10.9223], [-4.8934, -2.8512, 13.1627], [-4.1421, 7.0791, 10.9214], [4.1217, 4.2399, 6.5487], [-4.9068, -2.8341, 17.4131], [4.0583, 1.4577, 6.5549], [4.9056, 2.8406, 13.0314], [-4.0659, -1.4603, 19.6552], [4.9038, 2.8345, 8.7997], [6.5092, 2.7886, 6.5504], [3.2769, -8.4469, 10.9227], [-7.3553, 1.4124, 13.1623], [3.1989, -5.6647, 10.9194], [1.7047, -2.8286, 15.2928], [2.4544, -4.2443, 8.6786], [1.595, -5.6223, 15.2833], [2.4519, 7.0808, 13.0499], [3.3085, -2.8709, 10.9288], [2.4493, -4.2489, 17.5336], [4.0493, -4.3179, 15.277], [0.8543, -4.1755, 10.9351], [2.4293, -7.0765, 13.1627], [3.2202, 2.8358, 10.9178], [1.685, 5.6653, 15.2923], [2.4508, 4.251, 8.6757], [1.6121, 2.8772, 15.2877], [-7.348, -1.4221, 13.0314], [3.3052, 5.6321, 10.9227], [2.4546, 4.2446, 17.5371], [4.0627, 4.2192, 15.2861], [0.8464, 4.2942, 10.9214], [-0.0021, -0.0097, 4.4433], [0.7818, -1.4088, 10.9261], [-0.7614, 1.414, 15.2908], [-0.0002, -0.0034, 8.675], [-0.8376, -1.371, 15.2944], [-0.0102, 0.0201, 21.7868], [0.8453, 1.3733, 10.9199], [0.0033, 0.003, 17.5365], [1.6266, -0.0463, 15.2895], [-1.6057, 0.0424, 10.9245], [0.0094, -2.828, 13.1807], [0.766, 7.0812, 10.9245], [-0.7732, 9.925, 15.2894], [0.0031, -2.8296, 17.4125], [-0.8439, 7.1268, 15.2908], [-0.0123, -2.8499, 4.312], [0.8291, -1.4496, 19.6636], [-0.0042, 8.4946, 17.5365], [1.6061, 8.4532, 15.2944], [-1.612, -2.7858, 19.6573], [-2.45, 1.4144, 13.1675], [-1.6875, 0.004, 19.6569], [6.6205, -2.8069, 15.3312], [-2.4502, 1.4174, 17.4166], [6.5013, -5.6207, 15.2784], [-2.4405, 1.4263, 4.3043], [-1.6133, 2.7984, 19.6667], [7.3625, -4.2868, 17.545], [8.9347, -4.2386, 15.3085], [5.7442, -4.2029, 10.9193], [-2.4546, -1.4139, 21.8998], [8.1184, 2.8169, 10.9288], [-3.2148, 0.0142, 6.546], [7.3561, 4.2432, 8.6787], [-3.3122, -2.7635, 6.5396], [-2.449, -1.4172, 13.0498], [-1.5914, -0.0676, 2.1977], [-2.4525, -1.4123, 8.7962], [-0.8501, -1.4776, 6.5554], [5.7537, 4.3086, 10.9194], [-4.9055, 5.6612, 13.1675], [5.682, -1.4175, 10.9294], [4.1405, 1.4267, 15.2785], [4.9044, -0.0023, 8.6793], [4.1208, -1.3719, 15.3086], [-4.8999, -5.6774, 13.0418], [5.7469, 1.3734, 10.9194], [4.8651, 0.0139, 17.545], [6.5177, -0.0837, 15.3314], [3.299, 0.0438, 10.9196], [4.9186, -2.8355, 13.1704], [5.7002, 7.1294, 10.9036], [-5.6712, 4.2481, 6.5554], [4.8722, -2.8575, 17.4046], [-5.7437, 1.4632, 6.5552], [-4.9037, 2.829, 13.0447], [-4.0241, -7.1373, 10.8809], [-4.9011, 2.8306, 8.7955], [-3.2868, 2.7964, 6.5454], [3.2863, -2.7785, 19.6713], [2.4547, 1.4171, 13.1624], [3.1889, -0.0037, 19.6726], [-8.0923, -2.8275, 15.277], [2.4486, 1.4165, 17.416], [-8.2099, -5.6026, 15.2927], [2.4488, 1.414, 4.3124], [-6.5007, -2.8907, 10.9194], [-7.352, -4.2477, 17.5335], [-5.7356, -4.3008, 15.2833], [0.8321, 1.4696, 19.6661], [2.4444, -1.4089, 21.9182], [-6.5886, 2.8279, 10.9199], [1.6833, -0.0047, 6.5569], [-7.3581, 4.2485, 8.6751], [1.5985, -2.8011, 6.5521], [2.4742, -1.4167, 13.0494], [-6.5156, 5.616, 10.9244], [2.4528, -1.4199, 8.799], [4.0571, -1.4631, 6.5533], [0.8408, -1.3882, 2.1887], [0.0001, 5.6642, 13.1675], [0.7677, 4.245, 19.6568], [-0.7966, -4.2983, 6.5711], [-0.0024, 5.6626, 17.4167], [-0.8794, -7.0182, 6.5939], [-0.0151, -5.6578, 13.0417], [-8.9669, 1.3677, 10.9196], [0.0314, -5.6358, 8.8075], [1.6172, -5.7147, 6.541], [8.1903, 0.0347, 10.9294], [-0.0037, 2.8463, 21.9078], [0.7631, 1.4043, 2.1962], [-0.7785, 4.2485, 6.5454], [0.0386, -8.5072, 8.6671], [-0.8434, 1.4576, 6.5553], [0.002, 2.832, 13.0447], [0.7828, -7.1214, 10.9036], [-0.0009, 2.8333, 8.7955], [1.6045, 2.7873, 6.5551], [-1.6141, -8.4098, 10.8807], [7.344, 1.4047, 13.1704], [-1.717, -5.6864, 10.8808], [-3.2161, -2.8352, 15.2925], [-2.4589, -4.2064, 8.6671], [-3.2901, -5.6295, 15.2828], [-2.4536, 7.0788, 13.0447], [-1.5977, -2.8725, 10.9337], [-2.4533, -4.2485, 17.5329], [-0.8407, -4.2904, 15.2927], [-4.0311, -4.2548, 10.9036], [4.9159, 5.6809, 13.1628], [-4.1303, -1.432, 10.9227], [-5.6695, 1.4119, 15.2877], [-4.8992, -0.0015, 8.6758], [-5.7325, -1.3815, 15.286], [4.8942, -5.6653, 13.0314], [-4.0597, 1.3664, 10.9215], [-4.9065, -0.0015, 17.5371], [-3.2914, -0.0453, 15.2923], [-6.5096, 0.0399, 10.9178], [-2.4518, 4.2466, 13.1061], [-4.9058, -2.8252, 8.7358], [4.8985, 2.8313, 4.3665], [-7.3553, 1.4156, 8.7374], [2.4518, -4.2466, 13.1061], [2.4581, -7.0787, 8.7358], [2.4546, 4.2508, 13.1039], [0.0023, -0.0059, 0.0014], [0.005, -0.0003, 13.1083], [0.0041, -2.8262, 8.739], [-0.0023, 8.4975, 13.1082], [-2.4504, 1.4119, 8.742], [7.3487, -4.2506, 13.1005], [-2.4518, -1.4156, 17.4747], [-2.4518, -1.4156, 4.3687], [-4.9072, 5.6627, 8.742], [4.9035, 0.0077, 13.1006], [4.9011, -2.834, 8.7327], [-4.9103, 2.8348, 4.3741], [2.4518, 1.4155, 8.7374], [-7.3553, -4.2466, 13.106], [2.4456, -1.4146, 17.4764], [2.449, -1.4197, 4.3708], [0.0025, 5.665, 8.742], [0.0068, -5.666, 4.3632], [0.0038, 2.8304, 17.4701], [0.0001, 2.8233, 4.3741], [7.354, 1.4191, 8.7327], [-2.4451, -4.2427, 13.1115], [4.8998, 5.6573, 8.7358], [-4.9013, -0.0045, 13.1039]]}}, {"defect": "Al on Mo's site", "stoichiometric": {"effective formation energy, eV": {"r²SCAN": 0.93, "PBEsol": 0.9, "RPBE": 0.78}, "log10 of its share of the sites at 400 °C": {"r²SCAN": -7.3, "PBEsol": -7.1, "RPBE": -6.2}}, "0.2 at.% more Al": {"effective formation energy, eV": {"r²SCAN": 0.0, "PBEsol": 0.0, "RPBE": 0.0}, "log10 of its share of the sites at 400 °C": {"r²SCAN": -2.7, "PBEsol": -2.7, "RPBE": -2.7}}, "0.2 at.% more Mo": {"effective formation energy, eV": {"r²SCAN": 3.34, "PBEsol": 3.11, "RPBE": 2.98}, "log10 of its share of the sites at 400 °C": {"r²SCAN": -20.4, "PBEsol": -18.7, "RPBE": -17.6}}, "r²SCAN relaxation volume": 5.6, "in r²SCAN": {"parts": [{"part": "Al on Mo's site", "neighbours": {"Al": "6 at 2.73, 6 at 2.89"}}]}, "structure": {"elements, in order": "Al161Mo31", "positions": [[-2.4519, -7.0777, 13.1464], [-1.6869, 2.8313, 10.9235], [-3.2167, 5.6621, 15.2888], [-2.4518, 4.2466, 8.6817], [-3.295, 2.8765, 15.2888], [7.3553, -1.4154, 13.0662], [-1.6086, 5.6168, 10.9235], [-2.4518, 4.2467, 17.5306], [-0.8436, 4.2015, 15.2888], [-4.06, 4.2918, 10.9235], [-4.8962, -2.8445, 13.1655], [-4.1417, 7.0793, 10.9229], [4.127, 4.243, 6.5503], [-4.9069, -2.832, 17.415], [4.0596, 1.4602, 6.5549], [4.9037, 2.8405, 13.0309], [-4.0641, -1.4609, 19.6555], [4.9038, 2.8358, 8.7979], [6.51, 2.7859, 6.5474], [3.2797, -8.446, 10.9225], [-7.3537, 1.4162, 13.1582], [3.2001, -5.6647, 10.9196], [1.7034, -2.8285, 15.2926], [2.4579, -4.2426, 8.6795], [1.6017, -5.6191, 15.2877], [2.4501, 7.0771, 13.0541], [3.3018, -2.874, 10.9246], [2.4457, -4.2506, 17.5327], [4.0499, -4.3145, 15.2698], [0.8535, -4.1786, 10.9424], [2.4364, -7.0773, 13.1656], [3.2185, 2.8346, 10.9182], [1.6864, 5.663, 15.2923], [2.4526, 4.2499, 8.6776], [1.6093, 2.8781, 15.2848], [-7.3473, -1.4203, 13.0308], [3.3045, 5.6293, 10.9225], [2.4557, 4.2441, 17.5353], [4.0627, 4.2133, 15.2877], [0.8462, 4.2938, 10.9229], [-0.0002, -0.0093, 4.444], [0.7766, -1.4119, 10.9246], [-0.7618, 1.414, 15.2894], [-0.0003, -0.0048, 8.677], [-0.8396, -1.3701, 15.2941], [-0.0074, 0.0136, 21.7841], [0.8439, 1.3709, 10.9199], [0.0033, 0.0009, 17.5347], [1.6238, -0.0473, 15.2898], [-1.6065, 0.0453, 10.9275], [0.0082, -2.8265, 13.1813], [0.7639, 7.0794, 10.9274], [-0.7711, 9.9232, 15.2897], [0.0043, -2.829, 17.4143], [-0.8436, 7.1266, 15.2893], [-0.008, -2.8441, 4.3093], [0.8344, -1.4525, 19.662], [-0.0025, 8.4958, 17.5347], [1.6062, 8.4513, 15.2942], [-1.6093, -2.7855, 19.6574], [-2.4504, 1.4149, 13.1671], [-1.6875, 0.0026, 19.6556], [6.5835, -2.8401, 15.2735], [-2.4507, 1.416, 17.4132], [6.503, -5.6353, 15.2722], [-2.4492, 1.4105, 4.3237], [-1.6109, 2.7925, 19.6555], [7.3604, -4.3015, 17.5414], [8.9463, -4.248, 15.293], [5.7443, -4.2038, 10.9153], [-2.4522, -1.4172, 21.8956], [8.119, 2.8242, 10.9246], [-3.2155, 0.0069, 6.5503], [7.3557, 4.2394, 8.6795], [-3.3099, -2.7656, 6.5324], [-2.4515, -1.4138, 13.0541], [-1.5938, -0.0654, 2.205], [-2.4522, -1.4082, 8.7953], [-0.8495, -1.4766, 6.5552], [5.753, 4.3076, 10.9197], [-4.9049, 5.6613, 13.1671], [5.6755, -1.4166, 10.9181], [4.1268, 1.4326, 15.2721], [4.9034, -0.0011, 8.6759], [4.1067, -1.377, 15.293], [-4.9093, -5.6618, 13.061], [5.7459, 1.3739, 10.9154], [4.8535, 0.0232, 17.5414], [6.5074, -0.0347, 15.2735], [3.2977, 0.0446, 10.9183], [4.9006, -2.8358, 13.1513], [5.6977, 7.1147, 10.9192], [-5.672, 4.2474, 6.5595], [4.8586, -2.863, 17.4081], [-5.7452, 1.4626, 6.5565], [-4.9034, 2.8296, 13.0452], [-4.0719, -7.1214, 10.9392], [-4.9027, 2.8304, 8.799], [-3.2908, 2.7911, 6.5568], [3.2745, -2.7875, 19.6775], [2.4504, 1.4167, 13.1582], [3.1919, -0.0026, 19.6798], [-8.0956, -2.8284, 15.2698], [2.4453, 1.4189, 17.4169], [-8.2094, -5.6037, 15.2926], [2.453, 1.4145, 4.3167], [-6.5013, -2.8895, 10.9196], [-7.3488, -4.2498, 17.5327], [-5.7418, -4.2964, 15.2877], [0.838, 1.4655, 19.6619], [2.4436, -1.4107, 21.9188], [-6.59, 2.8303, 10.92], [1.685, -0.0034, 6.5567], [-7.3593, 4.2493, 8.677], [1.599, -2.7982, 6.5524], [2.4671, -1.4159, 13.0467], [-6.5128, 5.6152, 10.9275], [2.4509, -1.4188, 8.7973], [4.0572, -1.4627, 6.5519], [0.8408, -1.382, 2.1871], [-0.0002, 5.6637, 13.1671], [0.7685, 4.2458, 19.6527], [-0.7943, -4.2836, 6.5556], [-0.0009, 5.6629, 17.4133], [-0.832, -7.0337, 6.5361], [0.003, -5.6573, 13.0611], [-8.9656, 1.3685, 10.9183], [0.045, -5.6303, 8.804], [1.629, -5.7058, 6.5348], [8.1942, 0.0399, 10.9181], [0.0055, 2.831, 21.8886], [0.7768, 1.3985, 2.2027], [-0.7719, 4.2477, 6.5568], [0.0501, -8.5161, 8.6707], [-0.8424, 1.4574, 6.5595], [0.0013, 2.832, 13.0451], [0.7968, -7.1161, 10.9192], [0.0002, 2.8322, 8.799], [1.6059, 2.7866, 6.5566], [-1.6038, -8.4588, 10.939], [7.3526, 1.4205, 13.1513], [-1.6796, -5.6527, 10.9391], [-3.2162, -2.8336, 15.2939], [-2.4568, -4.1916, 8.6708], [-3.2928, -5.6234, 15.2942], [-2.4533, 7.0784, 13.0451], [-1.5995, -2.8575, 10.9401], [-2.4528, -4.247, 17.5364], [-0.841, -4.2894, 15.2969], [-4.0427, -4.2451, 10.9191], [4.9115, 5.6752, 13.1655], [-4.1326, -1.4299, 10.9225], [-5.6675, 1.4139, 15.2848], [-4.9011, -0.0023, 8.6776], [-5.738, -1.3785, 15.2877], [4.8952, -5.6667, 13.0309], [-4.0599, 1.3668, 10.9229], [-4.9077, -0.0021, 17.5353], [-3.2943, -0.0454, 15.2923], [-6.5099, 0.042, 10.9181], [-2.4518, -7.0776, 8.7384], [-2.4518, 4.2466, 13.1062], [-4.8973, -2.8429, 8.7341], [4.898, 2.8315, 4.3654], [-7.3553, 1.4156, 8.7374], [2.4516, -4.2466, 13.1059], [2.4385, -7.0771, 8.7341], [2.4548, 4.2513, 13.1028], [-0.0063, 0.0121, 0.0033], [0.0055, -0.0003, 13.1095], [-0.0073, -2.8425, 8.7409], [-0.0025, 8.4981, 13.1094], [-2.4509, 1.41, 8.7441], [7.3487, -4.2479, 13.0956], [-2.4518, -1.4155, 17.4748], [-2.4518, -1.4155, 4.3686], [-4.9088, 5.6641, 8.7441], [4.9057, 0.0063, 13.0957], [4.8992, -2.8345, 8.7307], [-4.9081, 2.8361, 4.379], [2.4518, 1.4156, 8.7374], [-7.3554, -4.2465, 13.106], [2.4655, -1.4161, 17.4782], [2.4487, -1.42, 4.372], [0.0042, 5.6656, 8.7441], [0.0044, -5.6672, 4.3583], [0.0052, 2.8291, 17.4681], [-0.0022, 2.8248, 4.379], [7.3544, 1.4211, 8.7307], [-2.4452, -4.2452, 13.1164], [4.9108, 5.6734, 8.7341], [-4.9011, -0.0049, 13.1028]]}}, {"defect": "Mo on Al's site", "stoichiometric": {"effective formation energy, eV": {"r²SCAN": 2.37, "PBEsol": 2.21, "RPBE": 2.21}, "log10 of its share of the sites at 400 °C": {"r²SCAN": -16.3, "PBEsol": -15.0, "RPBE": -15.0}}, "0.2 at.% more Al": {"effective formation energy, eV": {"r²SCAN": 3.3, "PBEsol": 3.11, "RPBE": 2.99}, "log10 of its share of the sites at 400 °C": {"r²SCAN": -20.8, "PBEsol": -19.4, "RPBE": -18.5}}, "0.2 at.% more Mo": {"effective formation energy, eV": {"r²SCAN": -0.03, "PBEsol": 0.0, "RPBE": 0.01}, "log10 of its share of the sites at 400 °C": {"r²SCAN": -3.2, "PBEsol": -3.5, "RPBE": -3.5}}, "r²SCAN relaxation volume": 0.8, "in r²SCAN": {"parts": [{"part": "Mo on Al's site", "site's multiplicity and symmetry": "12, 3.", "neighbours": {"Al": "3 at 2.64, 3 at 2.76, 3 at 2.82", "Mo": "3 at 2.87"}}]}, "structure": {"elements, in order": "Al159Mo33", "positions": [[-1.6851, 2.8294, 10.928], [-3.2172, 5.6655, 15.2919], [-2.4518, 4.2465, 8.7097], [-3.2977, 2.8742, 15.2919], [7.3553, -1.4156, 13.0389], [-1.6077, 5.6191, 10.9279], [-2.4518, 4.2466, 17.5383], [-0.8402, 4.2001, 15.2919], [-4.0624, 4.2913, 10.9281], [-4.9055, -2.825, 13.1655], [-4.1354, 7.078, 10.9248], [4.1318, 4.2498, 6.5546], [-4.9059, -2.8374, 17.4136], [4.0597, 1.4618, 6.5546], [4.9031, 2.8324, 13.0432], [-4.0624, -1.4649, 19.6575], [4.9016, 2.8363, 8.7983], [6.512, 2.7906, 6.5567], [3.2924, -8.4599, 10.9175], [-7.3552, 1.415, 13.1666], [3.2171, -5.6664, 10.9191], [1.6815, -2.8336, 15.2879], [2.4381, -4.2516, 8.6753], [1.595, -5.6262, 15.2944], [2.4514, 7.0778, 13.0416], [3.2831, -2.8822, 10.9214], [2.4501, -4.2475, 17.5322], [4.0501, -4.289, 15.2888], [0.8175, -4.216, 10.92], [2.4582, -7.0788, 13.1655], [3.2143, 2.8351, 10.9201], [1.6879, 5.662, 15.292], [2.4475, 4.2519, 8.6761], [1.6126, 2.874, 15.2941], [-7.354, -1.4157, 13.0433], [3.2863, 5.6253, 10.9176], [2.4574, 4.2457, 17.5357], [4.0663, 4.2056, 15.292], [0.8422, 4.2892, 10.9248], [0.0012, -0.0017, 4.426], [0.7629, -1.4212, 10.9185], [-0.763, 1.4141, 15.2925], [-0.0036, -0.0006, 8.6785], [-0.841, -1.3803, 15.29], [0.0023, -0.0016, 21.779], [0.8357, 1.3712, 10.9195], [0.0027, -0.0043, 17.5346], [1.6091, -0.0466, 15.2884], [-1.6122, 0.0388, 10.9213], [0.001, -2.8295, 13.1634], [0.7725, 7.0775, 10.9214], [-0.7642, 9.9101, 15.2885], [0.0023, -2.8339, 17.4159], [-0.8431, 7.1254, 15.2925], [0.0004, -2.8282, 4.3042], [0.8494, -1.4598, 19.6559], [0.0024, 8.4977, 17.5346], [1.6159, 8.455, 15.2901], [-1.6053, -2.7929, 19.6569], [-2.4511, 1.4106, 13.1715], [-1.6852, -0.0044, 19.6561], [6.5847, -2.8317, 15.2792], [-2.4526, 1.4121, 17.4133], [6.5114, -5.6124, 15.2911], [-2.4589, 1.4309, 4.3141], [-1.6044, 2.782, 19.6582], [7.3618, -4.2246, 17.5475], [8.9643, -4.2871, 15.2895], [5.7466, -4.204, 10.9195], [-2.4523, -1.4153, 21.904], [8.1213, 2.8444, 10.9216], [-3.2179, 0.0162, 6.5571], [7.3578, 4.2609, 8.6753], [-3.2876, -2.7786, 6.5514], [-2.4515, -1.4152, 13.0415], [-1.608, -0.0157, 2.1827], [-2.4516, -1.4138, 8.7948], [-0.8429, -1.455, 6.5505], [5.743, 4.2939, 10.9191], [-4.908, 5.6642, 13.1716], [5.6633, -1.417, 10.9207], [4.1427, 1.4138, 15.2911], [4.901, 0.0025, 8.6759], [4.064, -1.3731, 15.2895], [-4.8868, -5.6631, 13.0517], [5.7448, 1.3721, 10.9195], [4.9195, -0.0166, 17.5474], [6.5143, -0.0403, 15.2791], [3.2906, 0.0461, 10.9186], [4.897, -2.8338, 13.1664], [5.656, 7.0703, 10.9075], [-5.6661, 4.2434, 6.5623], [4.9119, -2.8216, 17.4169], [-5.7304, 1.4666, 6.5456], [-4.905, 2.8306, 13.0462], [-4.0037, -7.1098, 10.9668], [-4.8867, 2.8355, 8.7916], [-3.2763, 2.8006, 6.5516], [3.3041, -2.7784, 19.6478], [2.4522, 1.4159, 13.1665], [3.2424, -0.015, 19.6574], [-8.1177, -2.8412, 15.2889], [2.4629, 1.4061, 17.4127], [-8.1939, -5.6201, 15.288], [2.452, 1.4152, 4.3041], [-6.5083, -2.8739, 10.9191], [-7.3538, -4.2476, 17.5322], [-5.7322, -4.2989, 15.2946], [0.8545, 1.4534, 19.6589], [2.4499, -1.4154, 21.9009], [-6.5855, 2.8373, 10.9196], [1.677, 0.003, 6.5527], [-7.3538, 4.25, 8.6784], [1.607, -2.7857, 6.5511], [2.4492, -1.4167, 13.0416], [-6.5156, 5.6236, 10.9213], [2.4468, -1.4157, 8.7971], [4.0581, -1.4618, 6.5551], [0.8398, -1.3657, 2.1811], [0.004, 5.6652, 13.1715], [0.7676, 4.2477, 19.6569], [-0.7694, -4.2485, 6.5521], [0.0035, 5.6631, 17.4132], [-0.8403, -7.037, 6.5417], [-0.0095, -5.6761, 13.0515], [-8.9607, 1.3738, 10.9186], [-0.0223, -5.6677, 8.81], [1.6048, -5.7101, 6.5537], [8.2001, 0.0505, 10.9207], [0.0057, 2.8269, 21.9038], [0.754, 1.4196, 2.1732], [-0.7873, 4.2552, 6.5516], [-0.0123, -8.4907, 8.6795], [-0.8414, 1.4641, 6.5623], [0.0013, 2.83, 13.0461], [0.8563, -7.1301, 10.9075], [-0.0121, 2.8433, 8.7917], [1.5953, 2.7975, 6.5455], [-1.648, -8.4053, 10.9669], [7.3562, 1.4225, 13.1665], [-1.7038, -5.7177, 10.9668], [-3.2201, -2.8483, 15.283], [-2.4477, -4.2586, 8.6795], [-3.2914, -5.6405, 15.2892], [-2.4514, 7.0793, 13.0461], [-1.6063, -2.8878, 10.9104], [-2.4562, -4.2633, 17.5289], [-0.8471, -4.2921, 15.2996], [-4.0602, -4.1867, 10.9075], [4.8995, 5.6575, 13.1656], [-4.1268, -1.412, 10.9175], [-5.6726, 1.4132, 15.2941], [-4.8967, 0.0011, 8.6762], [-5.7462, -1.3777, 15.292], [4.9028, -5.6631, 13.0433], [-4.0618, 1.3727, 10.9248], [-4.9071, -0.0043, 17.5357], [-3.2957, -0.0461, 15.2919], [-6.5072, 0.0454, 10.9201], [-2.4518, -7.0777, 8.698], [-2.4517, 4.2466, 13.1117], [-4.9002, -2.833, 8.7332], [4.903, 2.8322, 4.3723], [-7.3448, 1.4193, 8.7317], [2.4386, -4.2537, 13.1019], [2.4485, -7.0795, 8.7332], [2.4531, 4.2467, 13.1097], [0.0041, 0.0006, -0.0088], [-0.0007, -0.0025, 13.1072], [-0.0025, -2.8278, 8.7285], [0.0026, 8.494, 13.1073], [-2.4487, 1.4134, 8.7489], [7.3565, -4.251, 13.1022], [-2.4538, -1.4264, 17.469], [-2.4513, -1.4004, 4.3645], [-4.9069, 5.6606, 8.749], [4.8991, 0.0013, 13.1022], [4.8989, -2.8327, 8.7404], [-4.9332, 2.8118, 4.3535], [2.4433, 1.4227, 8.7316], [-7.3426, -4.2543, 13.1019], [2.4502, -1.4194, 17.4659], [2.4499, -1.4136, 4.3698], [0.0005, 5.6659, 8.7488], [0.0033, -5.6589, 4.3647], [0.0038, 2.8279, 17.4778], [0.0317, 2.8153, 4.3536], [7.3563, 1.4204, 8.7404], [-2.4539, -4.2114, 13.0909], [4.9036, 5.666, 8.7333], [-4.9041, -0.001, 13.1097], [-2.4519, -7.0776, 13.2445]]}}, {"defect": "Mo on Al's site", "stoichiometric": {"effective formation energy, eV": {"r²SCAN": 2.43, "PBEsol": 2.21, "RPBE": 2.2}, "log10 of its share of the sites at 400 °C": {"r²SCAN": -16.0, "PBEsol": -14.4, "RPBE": -14.2}}, "0.2 at.% more Al": {"effective formation energy, eV": {"r²SCAN": 3.36, "PBEsol": 3.11, "RPBE": 2.97}, "log10 of its share of the sites at 400 °C": {"r²SCAN": -20.6, "PBEsol": -18.7, "RPBE": -17.7}}, "0.2 at.% more Mo": {"effective formation energy, eV": {"r²SCAN": 0.02, "PBEsol": 0.0, "RPBE": -0.01}, "log10 of its share of the sites at 400 °C": {"r²SCAN": -2.9, "PBEsol": -2.8, "RPBE": -2.8}}, "r²SCAN relaxation volume": 1.7, "in r²SCAN": {"parts": [{"part": "Mo on Al's site", "site's multiplicity and symmetry": "18, .2", "neighbours": {"Al": "2 at 2.62, 6 at 2.72, 2 at 2.81", "Mo": "2 at 2.94"}}]}}, {"defect": "Al interstitial", "stoichiometric": {"effective formation energy, eV": {"r²SCAN": 4.65, "PBEsol": 4.49, "RPBE": 4.28}, "log10 of its share of the sites at 400 °C": {"r²SCAN": -31.6, "PBEsol": -30.4, "RPBE": -28.9}}, "0.2 at.% more Al": {"effective formation energy, eV": {"r²SCAN": 4.49, "PBEsol": 4.34, "RPBE": 4.15}, "log10 of its share of the sites at 400 °C": {"r²SCAN": -30.9, "PBEsol": -29.7, "RPBE": -28.3}}, "0.2 at.% more Mo": {"effective formation energy, eV": {"r²SCAN": 5.05, "PBEsol": 4.85, "RPBE": 4.65}, "log10 of its share of the sites at 400 °C": {"r²SCAN": -33.8, "PBEsol": -32.3, "RPBE": -30.8}}, "r²SCAN relaxation volume": 23.1, "in r²SCAN": {"parts": [{"part": "Al interstitial", "neighbours": {"Al": "1 at 2.31, 1 at 2.37, 1 at 2.43, 1 at 2.55, 1 at 2.57, 1 at 2.66", "Mo": "1 at 2.72, 1 at 2.78"}}], "dumbbell": "Al and Al share Al's site, 2.31 Å apart.", "other atoms far off any site, with that distance": [["Al", 1.18], ["Al", 0.64], ["Al", 0.64]]}, "structure": {"elements, in order": "Al161Mo32", "positions": [[-2.4603, -7.0962, 13.1651], [-1.6822, 2.8461, 10.9159], [-3.2014, 5.7545, 15.2835], [-2.4478, 4.2433, 8.6752], [-3.2596, 3.1092, 15.2904], [7.3378, -1.4227, 13.0442], [-1.5943, 5.6266, 10.9163], [-2.4325, 4.2847, 17.5429], [-0.8042, 4.2693, 15.2906], [-4.0442, 4.3031, 10.9061], [-4.9387, -2.8226, 13.1847], [-4.1283, 7.0637, 10.9179], [4.1443, 4.2449, 6.5463], [-4.8786, -2.8572, 17.3961], [4.0561, 1.4924, 6.5548], [4.9036, 2.8395, 13.0466], [-4.0015, -1.5084, 19.6763], [4.9109, 2.835, 8.7968], [6.5199, 2.8179, 6.5536], [3.3085, -8.4621, 10.9131], [-7.4986, 1.3846, 13.0516], [3.1332, -5.6963, 10.9748], [1.8535, -2.9492, 15.2859], [2.3998, -4.2613, 8.6612], [1.6167, -5.658, 15.2863], [2.4724, 7.0909, 13.0554], [3.3025, -2.9144, 10.8929], [2.4865, -4.2954, 17.5382], [4.1246, -4.339, 15.2709], [0.8348, -4.2158, 10.922], [2.451, -7.114, 13.1708], [3.2213, 2.8226, 10.9171], [1.7019, 5.6886, 15.2874], [2.4609, 4.223, 8.6827], [1.6813, 2.9363, 15.2976], [-7.359, -1.4125, 13.0589], [3.3083, 5.6087, 10.9279], [2.4613, 4.2769, 17.5401], [4.0843, 4.2245, 15.2898], [0.8563, 4.2812, 10.9181], [-0.0116, -0.009, 4.4315], [0.7286, -1.4281, 10.9509], [-0.58, 1.5639, 15.2905], [-0.0169, -0.0073, 8.7073], [-0.2661, -1.5724, 15.4914], [0.005, 0.0032, 21.7851], [0.8351, 1.3476, 10.943], [0.0384, 0.0402, 17.5657], [1.7655, 0.0221, 15.2542], [-1.6235, 0.0657, 10.9438], [0.013, -2.8829, 13.1827], [0.8009, 7.0423, 10.9561], [-0.7573, 9.9178, 15.2885], [0.045, -2.9714, 17.5298], [-0.8281, 7.1493, 15.2936], [-0.0592, -2.8253, 4.3055], [0.8499, -1.4679, 19.6623], [0.0012, 8.5175, 17.5256], [1.6186, 8.4656, 15.2905], [-1.5857, -2.7834, 19.6505], [-2.4821, 1.5263, 13.1712], [-1.6805, -0.0063, 19.6457], [6.5932, -2.8466, 15.283], [-2.3402, 1.4447, 17.4097], [6.5339, -5.6323, 15.2857], [-2.458, 1.4097, 4.315], [-1.5975, 2.7972, 19.6651], [7.3534, -4.2551, 17.5285], [8.9678, -4.2943, 15.2868], [5.7724, -4.2045, 10.8997], [-2.4286, -1.4129, 21.8924], [8.1068, 2.8382, 10.9156], [-3.2408, 0.0112, 6.5578], [7.3617, 4.2512, 8.6836], [-3.2992, -2.7816, 6.5597], [-2.4814, -1.6059, 12.8407], [-1.6094, -0.045, 2.1879], [-2.4792, -1.4167, 8.8085], [-0.9159, -1.4287, 6.5727], [5.7469, 4.2915, 10.9217], [-4.8888, 5.6882, 13.155], [5.653, -1.4343, 10.9006], [4.1682, 1.4279, 15.2887], [4.9171, 0.0181, 8.7006], [4.1086, -1.3859, 15.2851], [-4.908, -5.6663, 13.0476], [5.7374, 1.3697, 10.9264], [4.8951, -0.0106, 17.534], [6.5145, -0.0584, 15.2815], [3.2887, 0.034, 10.9218], [4.9059, -2.8495, 13.1364], [5.6694, 7.0768, 10.9182], [-5.6721, 4.2483, 6.5541], [4.9016, -2.8458, 17.412], [-5.7428, 1.4719, 6.555], [-4.8883, 2.8843, 13.0156], [-4.0662, -7.1281, 10.921], [-4.9033, 2.8369, 8.7959], [-3.2992, 2.788, 6.5568], [3.2928, -2.7839, 19.6467], [2.4612, 1.4367, 13.1429], [3.2095, -0.0037, 19.6486], [-8.121, -2.8382, 15.2933], [2.4671, 1.4414, 17.426], [-8.1953, -5.6193, 15.2894], [2.4468, 1.4029, 4.3096], [-6.5291, -2.8745, 10.9256], [-7.3567, -4.2527, 17.5335], [-5.7463, -4.2909, 15.2906], [0.8453, 1.4803, 19.6752], [2.4557, -1.4111, 21.8949], [-6.5996, 2.8331, 10.9186], [1.6494, 0.0337, 6.5585], [-7.3535, 4.2521, 8.686], [1.4238, -2.7011, 6.5577], [2.4522, -1.4441, 13.04], [-6.5115, 5.6087, 10.9323], [2.427, -1.4297, 8.8034], [4.04, -1.2921, 6.5891], [0.8462, -1.3714, 2.1968], [0.0133, 5.6849, 13.1613], [0.7666, 4.2638, 19.6648], [-0.8046, -4.2598, 6.5573], [0.0131, 5.6849, 17.4197], [-0.8527, -7.0471, 6.5539], [0.0006, -5.6915, 13.0459], [-9.012, 1.3837, 10.8877], [-0.026, -5.6763, 8.7978], [1.5783, -5.7134, 6.5401], [8.1832, 0.0508, 10.9254], [-0.0047, 2.8329, 21.9058], [0.7635, 1.4077, 2.1851], [-0.773, 4.231, 6.5524], [-0.012, -8.5099, 8.6786], [-0.8581, 1.4554, 6.5605], [0.0237, 2.8673, 13.038], [0.8139, -7.1522, 10.9222], [0.0027, 2.812, 8.7994], [1.5957, 2.7812, 6.562], [-1.6226, -8.4724, 10.9218], [7.3306, 1.4117, 13.1609], [-1.6975, -5.7021, 10.9215], [-3.1745, -2.8165, 15.2505], [-2.4828, -4.2654, 8.6729], [-3.301, -5.6208, 15.2879], [-2.4303, 7.1009, 13.0409], [-1.5964, -2.9653, 10.8691], [-2.4473, -4.2484, 17.5221], [-0.8336, -4.321, 15.3036], [-4.0791, -4.1968, 10.9304], [4.9046, 5.6701, 13.1599], [-4.2091, -1.3885, 10.9044], [-6.1306, 1.8128, 15.0905], [-4.9127, 0.0213, 8.6885], [-5.7561, -1.3267, 15.3304], [4.9163, -5.6866, 13.0349], [-4.0687, 1.3726, 10.9354], [-5.0544, -0.1208, 17.7405], [-4.1019, 0.7325, 15.6718], [-6.5212, 0.0661, 10.9304], [-2.2147, -0.3545, 14.9095], [-2.4658, -7.0908, 8.7339], [-2.4366, 4.2838, 13.0967], [-4.9116, -2.8273, 8.7426], [4.911, 2.8259, 4.3634], [-7.356, 1.4269, 8.7331], [2.4715, -4.2767, 13.092], [2.4074, -7.1007, 8.7511], [2.4625, 4.2555, 13.1007], [0.0006, -0.0043, 0.0031], [-0.054, -0.0231, 13.1956], [-0.0359, -2.8291, 8.7517], [0.0103, 8.4982, 13.1105], [-2.4591, 1.4113, 8.746], [7.3555, -4.2551, 13.0975], [-2.4017, -1.4088, 17.4118], [-2.4661, -1.4164, 4.3677], [-4.9025, 5.6602, 8.7382], [4.896, -0.0082, 13.1032], [4.9105, -2.8899, 8.6484], [-4.9075, 2.8295, 4.3656], [2.4486, 1.4048, 8.7404], [-7.3575, -4.2466, 13.1055], [2.4174, -1.426, 17.4312], [2.4598, -1.4502, 4.4119], [0.0139, 5.6273, 8.7436], [-0.0367, -5.6674, 4.3627], [0.0248, 2.8629, 17.4845], [-0.0043, 2.8125, 4.3722], [7.3576, 1.4289, 8.7428], [-2.4497, -4.2961, 13.0926], [4.91, 5.6489, 8.7384], [-4.9229, 0.0464, 13.1688]]}}, {"defect": "Mo on Al's site and Al interstitial, which the Mo interstitial can turn into", "stoichiometric": {"effective formation energy, eV": {"r²SCAN": 6.47, "PBEsol": 6.17, "RPBE": 5.98}, "log10 of its share of the sites at 400 °C": {"r²SCAN": -43.6, "PBEsol": -41.3, "RPBE": -39.9}}, "0.2 at.% more Al": {"effective formation energy, eV": {"r²SCAN": 7.25, "PBEsol": 6.92, "RPBE": 6.63}, "log10 of its share of the sites at 400 °C": {"r²SCAN": -47.4, "PBEsol": -45.0, "RPBE": -42.7}}, "0.2 at.% more Mo": {"effective formation energy, eV": {"r²SCAN": 4.47, "PBEsol": 4.33, "RPBE": 4.14}, "log10 of its share of the sites at 400 °C": {"r²SCAN": -32.7, "PBEsol": -31.7, "RPBE": -30.3}}, "r²SCAN relaxation volume": 25.2, "in r²SCAN": {"parts": [{"part": "Mo on Al's site", "site's multiplicity and symmetry": "18, .2", "neighbours": {"Al": "1 at 2.32, 1 at 2.41, 1 at 2.53, 1 at 2.56, 3 at 2.65", "Mo": "1 at 2.58"}}, {"part": "Al interstitial", "neighbours": {"Al": "1 at 2.29, 1 at 2.46, 1 at 2.50, 1 at 2.65, 1 at 2.78", "Mo": "1 at 2.32, 1 at 2.65, 1 at 2.69"}}], "dumbbell": "Al and Al share Al's site, 2.29 Å apart.", "the parts' distances from each other, from an antisite's lattice site": [1.58], "other atoms far off any site, with that distance": [["Al", 1.06], ["Mo", 0.82]]}, "structure": {"elements, in order": "Al160Mo33", "positions": [[-2.4423, -7.0877, 13.1767], [-1.3255, 4.3612, 10.7354], [-3.2419, 5.6674, 15.3298], [-2.5457, 4.153, 8.569], [-3.3039, 2.8915, 15.2587], [7.3525, -1.3953, 13.0538], [-1.3434, 6.5969, 11.2231], [-2.4549, 4.2648, 17.5216], [-0.8573, 4.204, 15.2713], [-3.9691, 4.2074, 10.9008], [-4.9281, -2.8493, 13.1847], [-4.1223, 7.0591, 10.9588], [4.1299, 4.2693, 6.5512], [-4.9083, -2.8304, 17.4283], [4.0587, 1.4646, 6.5531], [4.9252, 2.828, 13.0519], [-4.1177, -1.422, 19.6483], [4.9186, 2.8334, 8.8023], [6.4822, 2.8502, 6.6078], [3.2864, -8.4568, 10.9227], [-7.3604, 1.4219, 13.1665], [3.2028, -5.6594, 10.9236], [1.6727, -2.8272, 15.2987], [2.4391, -4.2353, 8.677], [1.5967, -5.6056, 15.3095], [2.506, 7.0746, 13.0647], [3.2927, -2.8711, 10.92], [2.5193, -4.2454, 17.4922], [4.0718, -4.2757, 15.2781], [0.8424, -4.2264, 10.9292], [2.4338, -7.0695, 13.1731], [3.297, 2.79, 10.9334], [1.7068, 5.6509, 15.3014], [2.4871, 4.2475, 8.6631], [1.5757, 2.8732, 15.2585], [-7.3618, -1.414, 13.0518], [3.395, 5.6389, 10.9225], [2.4456, 4.2357, 17.5311], [4.0572, 4.1802, 15.2848], [1.1239, 4.2765, 10.9133], [0.0079, -0.0075, 4.4319], [0.8299, -1.49, 10.9549], [-0.7905, 1.4308, 15.2712], [-0.0256, 0.0452, 8.7138], [-0.8559, -1.3606, 15.2884], [-0.0238, 0.008, 21.7712], [0.9476, 1.2835, 10.9123], [-0.0159, 0.0188, 17.5196], [1.5871, -0.0427, 15.29], [-1.6162, -0.3557, 10.9153], [-0.0156, -2.8441, 13.1815], [1.0471, 7.1965, 10.8688], [-0.7611, 9.8936, 15.2655], [-0.0225, -2.8106, 17.4275], [-0.8613, 7.1024, 15.2733], [0.005, -2.8277, 4.3163], [0.8955, -1.3853, 19.6664], [0.0047, 8.4898, 17.5169], [1.5943, 8.4276, 15.268], [-1.6325, -2.3709, 19.6354], [-2.4859, 1.3797, 13.1269], [-1.7127, 0.1829, 19.6251], [6.5965, -2.8146, 15.287], [-2.4836, 1.4645, 17.3844], [6.5151, -5.5887, 15.2972], [-2.433, 1.3971, 4.2914], [-1.6127, 2.8574, 19.6626], [7.3757, -4.2422, 17.525], [8.9724, -4.2877, 15.2833], [5.7248, -4.1736, 10.9163], [-2.4981, -1.3438, 21.913], [8.1458, 2.8298, 10.9206], [-3.2393, -0.0471, 6.5165], [7.3861, 4.2626, 8.6848], [-3.3019, -2.8243, 6.5359], [-2.4997, -1.4861, 13.0914], [-1.5865, -0.0501, 2.1765], [-2.528, -1.4838, 8.7389], [-0.8526, -1.437, 6.5619], [5.7831, 4.2828, 10.9152], [-4.9216, 5.6437, 13.1621], [5.679, -1.4092, 10.9195], [4.1248, 1.4094, 15.2844], [4.8969, 0.0079, 8.6804], [4.0509, -1.3691, 15.2936], [-4.9057, -5.6744, 13.0585], [5.7696, 1.3706, 10.9272], [4.8979, -0.0061, 17.5317], [6.5075, -0.0411, 15.2912], [3.3208, 0.0179, 10.9174], [4.9009, -2.8103, 13.1626], [5.7101, 7.0881, 10.9115], [-5.6641, 4.2254, 6.5566], [4.9303, -2.821, 17.4079], [-5.7322, 1.4292, 6.5561], [-4.9045, 2.8431, 13.0364], [-4.0348, -7.1127, 10.9277], [-4.9358, 2.7713, 8.7864], [-3.3084, 2.7315, 6.4927], [3.3654, -2.749, 19.6552], [2.4512, 1.4205, 13.1721], [3.2352, 0.0251, 19.6558], [-8.1196, -2.8347, 15.2934], [2.4395, 1.4203, 17.4054], [-8.2033, -5.6221, 15.2848], [2.4463, 1.4157, 4.3074], [-6.5245, -2.8724, 10.9271], [-7.3528, -4.2614, 17.5385], [-5.7509, -4.3049, 15.3042], [0.8404, 1.4858, 19.6551], [2.4542, -1.4193, 21.907], [-6.5618, 2.8249, 10.9238], [1.6729, -0.0032, 6.5588], [-7.3526, 4.2313, 8.6738], [1.5963, -2.7747, 6.5609], [2.4475, -1.4143, 13.0692], [-6.4898, 5.5986, 10.9238], [2.4452, -1.4006, 8.7937], [4.0487, -1.4483, 6.5542], [0.8532, -1.3781, 2.1798], [0.0836, 5.6207, 13.1833], [0.7746, 4.2622, 19.6557], [-0.7613, -4.2337, 6.5611], [-0.002, 5.6638, 17.4067], [-0.8403, -7.0246, 6.5556], [-0.0069, -5.665, 13.0715], [-8.9616, 1.3822, 10.9194], [-0.0039, -5.6595, 8.7988], [1.611, -5.7053, 6.5535], [8.2086, 0.0534, 10.9178], [-0.0007, 2.8444, 21.905], [0.7752, 1.4094, 2.1852], [-0.7539, 4.2437, 6.5865], [0.0076, -8.4927, 8.6791], [-0.8341, 1.4591, 6.5469], [-0.0453, 2.8535, 12.955], [0.8369, -7.1272, 10.9262], [0.008, 2.8368, 8.8274], [1.6049, 2.7798, 6.5666], [-1.5966, -8.4555, 10.9185], [7.3715, 1.4123, 13.1633], [-1.6798, -5.6969, 10.937], [-3.2305, -2.84, 15.3212], [-2.4608, -4.2708, 8.6829], [-3.3005, -5.6077, 15.2985], [-2.6301, 7.1827, 13.2251], [-1.6201, -2.9795, 10.9393], [-2.4638, -4.2414, 17.5972], [-0.8603, -4.2948, 15.3298], [-4.0722, -4.2191, 10.9322], [4.9284, 5.6502, 13.1629], [-4.1677, -1.4521, 10.927], [-5.6861, 1.4326, 15.2836], [-4.9173, -0.0376, 8.6799], [-5.7461, -1.3735, 15.3064], [4.8809, -5.632, 13.0485], [-4.0195, 1.3223, 10.9364], [-4.9222, 0.0308, 17.5267], [-3.3069, -0.0242, 15.2726], [-6.5172, 0.0498, 10.9261], [-2.4482, -7.0766, 8.736], [-2.4721, 4.3613, 13.1255], [-4.9274, -2.8626, 8.7327], [4.8612, 2.8734, 4.3825], [-7.3686, 1.4052, 8.7324], [2.4453, -4.2459, 13.1128], [2.4417, -7.0752, 8.7417], [2.4992, 4.2509, 13.112], [0.0069, -0.0027, -0.0097], [-0.0117, -0.0222, 13.0963], [-0.0235, -2.7989, 8.7625], [-0.0404, 8.4437, 13.0178], [-2.5104, 1.3132, 8.6278], [7.3454, -4.2125, 13.1104], [-2.4855, -1.3359, 17.4407], [-2.4417, -1.4283, 4.3538], [-4.8981, 5.6374, 8.7459], [4.9002, 0.0007, 13.1044], [4.8935, -2.8162, 8.7304], [-4.895, 2.8309, 4.3604], [2.4867, 1.4106, 8.7285], [-7.3638, -4.254, 13.1073], [2.4505, -1.4132, 17.4819], [2.4465, -1.4144, 4.3683], [0.002, 5.7137, 8.8269], [-0.0016, -5.657, 4.3697], [-0.008, 2.8414, 17.4694], [-0.0047, 2.8346, 4.3746], [7.3601, 1.4316, 8.7506], [-2.4607, -4.2716, 13.1293], [4.9281, 5.6682, 8.7288], [-4.9392, -0.0205, 13.1271], [-1.4659, 2.0475, 10.8736]]}}], "run_times": ["r²SCAN relaxation of the crystal, and its stresses in each functional, in our DFT code (12 atoms): 227 s on 16 vCPUs (AMD EPYC).", "r²SCAN relaxation in our DFT code, 4 runs (191 to 192 atoms): 8 to 12 s each on one H200.", "r²SCAN single point, with a search for lower electronic states, in our DFT code (192 atoms): 25 s on one H200.", "PBEsol single point, with a search for lower electronic states, in our DFT code, 2 runs (191 to 192 atoms): 13 s each on one H200.", "RPBE single point, with a search for lower electronic states, in our DFT code, 2 runs (191 to 192 atoms): 11 s each on one H200.", "r²SCAN vibrations in our DFT code, 2 runs (192 atoms): 19 to 20 s each on one H200.", "search for forms on a learned potential, 6 runs (191 to 193 atoms): 42 to 321 s each on 16 vCPUs (AMD EPYC, Intel Xeon).", "r²SCAN single points on proposed structures in our DFT code, 6 runs (191 to 193 atoms): 8 to 15 s each on one H200.", "r²SCAN relaxation in our DFT code, 10 runs (191 to 193 atoms): 66 to 249 s each on 16 vCPUs (AMD EPYC, Intel Xeon).", "r²SCAN single point, with a search for lower electronic states, in our DFT code, 8 runs (191 to 193 atoms): 297 to 3,509 s each on 16 vCPUs (AMD EPYC, Intel Xeon).", "PBEsol single point, with a search for lower electronic states, in our DFT code, 7 runs (191 to 193 atoms): 110 to 594 s each on 16 vCPUs (AMD EPYC, Intel Xeon).", "RPBE single point, with a search for lower electronic states, in our DFT code, 7 runs (191 to 193 atoms): 120 to 254 s each on 16 vCPUs (AMD EPYC, Intel Xeon).", "r²SCAN vibrations, for some of the atoms, in our DFT code, 25 runs (191 to 193 atoms): 3,160 to 9,974 s each on 16 vCPUs (AMD EPYC, Intel Xeon, Intel Xeon 6975P-C).", "r²SCAN single points on proposed structures in our DFT code (193 atoms): 221 s on 16 vCPUs (Intel Xeon).", "r²SCAN vibrations, for some of the atoms, in our DFT code, 13 runs (193 atoms): 159 to 179 s each on one H100."]}